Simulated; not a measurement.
{"series": "Wet etching by HF with H₃O⁺, with 3 further water molecules: MF₂(H₂O)–NHM(OH)₂(H₂O)", "what_changes": "the element M", "about": "These values are gathered from the members' own records, and the series may have further members that aren't given here. A pair of members is compared in the methods that have both. The methods disagree on it if two put it in opposite orders, each by more than any stated margin, and it's otherwise too close to tell if one is within that margin. Signs are counted likewise. A percentage is null where the mean size is within the margin. Agreement between methods doesn't show that they're right.", "quantities": [{"quantity": "the free-energy barrier at 25 °C, in kJ/mol, as the largest rise from the separate reactants, their complex or an intermediate", "methods_and_checks": ["Each cluster is a free molecule, whose name gives the bond that breaks after a dash, or as atoms 1 and 2 of its SMILES, and one step's rate isn't a film's etch rate. The functionals' values are def2-TZVPD single points by PySCF 2.15.1, in SMD water unless another continuum is named, on B3LYP-D4's structures, which a learned potential proposed, and with B3LYP-D4's vibrations. Any CCSD(T) is Psi4 1.11's DLPNO, with MP2's correction to the basis limit and ωB97M-V's solvation. The separate reactants are the cluster alone, and the etchant with its waters, each at 1 mol/L but for water, which is pure. Every method's barrier is along the path whose top is the lowest found by ωB97M-V, though it may start from a minimum beside that path, and every method's highest free energy is on that same path, which needn't be the lowest by the other methods. These calculations missed their check against measurements. ωB97M-V's barriers are 13 kJ/mol (17%) off on average for molecules in water, and order 49 of 53 clearly different pairs rightly, but its differences are about as far off as the measured ones are large. Against films' etch rates it's 27 kJ/mol (30%) off for Si, Ge and their compounds, and 44 (54%) too low for metals' oxides. It orders only 24 of 35 clear pairs of films rightly, and wrongly makes nitride faster than silica in dilute HF, and Ge slower than Si in H₂O₂.", "A metal starts with at most four neighbours here, fewer than it has in many solids, and so may react far more easily than its film. Its levels include its uptake of water, which is taken to be fast, so they aren't like for like with a nonmetal's. It can take up only the case's own few waters, which it shares with any second metal, so it may still have too few.", "The etchant's parts start together, and the cost of bringing them together from a dilute bath is left out."], "members": [{"member": "AlF₂(H₂O)–NHAl(OH)₂(H₂O)", "note": "Binding first. Its zero leaves out the coming together of HF and H₃O⁺ from a dilute bath, whose free energy is +21 kJ/mol by ωB97M-V at 1 mol/L, from three waters round each. The cluster's form has NH₂(Al)(Al) and OH(Al) in place of the named form's NH(Al)(Al) and OH₂(Al), since none was found that is clearly lower by ωB97M-V.", "ωB97M-V": 48.9, "PBE0-D3(BJ)": 50.8, "r²SCAN-D4": 54.5, "LC-ωPBE-D3(BJ)": 53.9, "ωB97M-V in C-PCM": 39.8}, {"member": "GaF₂(H₂O)–NHGa(OH)₂(H₂O)", "note": "Binding first. Its zero leaves out the coming together of HF and H₃O⁺ from a dilute bath, whose free energy is +21 kJ/mol by ωB97M-V at 1 mol/L, from three waters round each. The cluster's form has NH₂(Ga)(Ga) and OH(Ga) in place of the named form's NH(Ga)(Ga) and OH₂(Ga), since none was found that is clearly lower by ωB97M-V.", "ωB97M-V": 60.6, "PBE0-D3(BJ)": 66.8, "r²SCAN-D4": 61.0, "LC-ωPBE-D3(BJ)": 66.3, "ωB97M-V in C-PCM": 47.2}, {"member": "InF₂(H₂O)–NHIn(OH)₂(H₂O)", "note": "Binding first. Its zero leaves out the coming together of HF and H₃O⁺ from a dilute bath, whose free energy is +21 kJ/mol by ωB97M-V at 1 mol/L, from three waters round each. The cluster's form has NH₂(In)(In) and OH(In) in place of the named form's NH(In)(In) and OH₂(In), since none was found that is clearly lower by ωB97M-V.", "ωB97M-V": 84.2, "PBE0-D3(BJ)": 78.3, "r²SCAN-D4": 77.9, "LC-ωPBE-D3(BJ)": 84.1, "ωB97M-V in C-PCM": 88.0}, {"member": "ScF₂(H₂O)–NHSc(OH)₂(H₂O)", "note": "Binding first. Its zero leaves out the coming together of HF and H₃O⁺ from a dilute bath, whose free energy is +21 kJ/mol by ωB97M-V at 1 mol/L, from three waters round each. The cluster's form has NH₂(Sc)(Sc) and OH(Sc) in place of the named form's NH(Sc)(Sc) and OH₂(Sc), since none was found that is clearly lower by ωB97M-V.", "ωB97M-V": 59.0, "PBE0-D3(BJ)": 48.7, "r²SCAN-D4": 50.5, "LC-ωPBE-D3(BJ)": 54.3, "ωB97M-V in C-PCM": 58.6}], "agreement": {"margin": 4.0, "all methods": {"on_each_member's_sign": {"agree": 4, "disagree": 0}, "on_each_pair's_order": {"agree": 4, "disagree": 1, "too_close_to_tell": 1}}, "PBE0-D3(BJ) against ωB97M-V": {"on_each_member's_sign": {"agree": 4, "disagree": 0}, "on_each_pair's_order": {"agree": 4, "disagree": 0, "too_close_to_tell": 2}, "mean_difference": -2.03, "mean_absolute_difference_as_percent_of_the_mean_size": 9.6, "mean_absolute_difference_in_changes_between_members_as_percent_of_their_mean_size": 53.3}, "r²SCAN-D4 against ωB97M-V": {"on_each_member's_sign": {"agree": 4, "disagree": 0}, "on_each_pair's_order": {"agree": 4, "disagree": 0, "too_close_to_tell": 2}, "mean_difference": -2.2, "mean_absolute_difference_as_percent_of_the_mean_size": 8.2, "mean_absolute_difference_in_changes_between_members_as_percent_of_their_mean_size": 45.6}, "LC-ωPBE-D3(BJ) against ωB97M-V": {"on_each_member's_sign": {"agree": 4, "disagree": 0}, "on_each_pair's_order": {"agree": 4, "disagree": 0, "too_close_to_tell": 2}, "mean_difference": 1.47, "mean_absolute_difference_as_percent_of_the_mean_size": 6.1, "mean_absolute_difference_in_changes_between_members_as_percent_of_their_mean_size": 33.8}, "ωB97M-V in C-PCM against ωB97M-V": {"on_each_member's_sign": {"agree": 4, "disagree": 0}, "on_each_pair's_order": {"agree": 5, "disagree": 0, "too_close_to_tell": 1}, "mean_difference": -4.78, "mean_absolute_difference_as_percent_of_the_mean_size": 10.6, "mean_absolute_difference_in_changes_between_members_as_percent_of_their_mean_size": 56.1}}}, {"quantity": "the path's highest free energy above the separate reactants at 25 °C, in kJ/mol", "methods_and_checks": ["Each cluster is a free molecule, whose name gives the bond that breaks after a dash, or as atoms 1 and 2 of its SMILES, and one step's rate isn't a film's etch rate. The functionals' values are def2-TZVPD single points by PySCF 2.15.1, in SMD water unless another continuum is named, on B3LYP-D4's structures, which a learned potential proposed, and with B3LYP-D4's vibrations. Any CCSD(T) is Psi4 1.11's DLPNO, with MP2's correction to the basis limit and ωB97M-V's solvation. The separate reactants are the cluster alone, and the etchant with its waters, each at 1 mol/L but for water, which is pure. Every method's barrier is along the path whose top is the lowest found by ωB97M-V, though it may start from a minimum beside that path, and every method's highest free energy is on that same path, which needn't be the lowest by the other methods. These calculations missed their check against measurements. ωB97M-V's barriers are 13 kJ/mol (17%) off on average for molecules in water, and order 49 of 53 clearly different pairs rightly, but its differences are about as far off as the measured ones are large. Against films' etch rates it's 27 kJ/mol (30%) off for Si, Ge and their compounds, and 44 (54%) too low for metals' oxides. It orders only 24 of 35 clear pairs of films rightly, and wrongly makes nitride faster than silica in dilute HF, and Ge slower than Si in H₂O₂.", "A metal starts with at most four neighbours here, fewer than it has in many solids, and so may react far more easily than its film. Its levels include its uptake of water, which is taken to be fast, so they aren't like for like with a nonmetal's. It can take up only the case's own few waters, which it shares with any second metal, so it may still have too few.", "The etchant's parts start together, and the cost of bringing them together from a dilute bath is left out."], "members": [{"member": "AlF₂(H₂O)–NHAl(OH)₂(H₂O)", "ωB97M-V": -37.1, "PBE0-D3(BJ)": -12.3, "r²SCAN-D4": -24.4, "LC-ωPBE-D3(BJ)": -20.2, "ωB97M-V in C-PCM": -54.8}, {"member": "GaF₂(H₂O)–NHGa(OH)₂(H₂O)", "ωB97M-V": 2.0, "PBE0-D3(BJ)": 26.3, "r²SCAN-D4": 3.4, "LC-ωPBE-D3(BJ)": 26.2, "ωB97M-V in C-PCM": -6.5}, {"member": "InF₂(H₂O)–NHIn(OH)₂(H₂O)", "ωB97M-V": -58.6, "PBE0-D3(BJ)": -29.8, "r²SCAN-D4": -61.7, "LC-ωPBE-D3(BJ)": -36.9, "ωB97M-V in C-PCM": -75.3}, {"member": "ScF₂(H₂O)–NHSc(OH)₂(H₂O)", "ωB97M-V": -140.7, "PBE0-D3(BJ)": -110.5, "r²SCAN-D4": -125.9, "LC-ωPBE-D3(BJ)": -125.2, "ωB97M-V in C-PCM": -160.6}], "agreement": {"margin": 4.0, "all methods": {"on_each_member's_sign": {"agree": 3, "disagree": 1}, "on_each_pair's_order": {"agree": 6, "disagree": 0}}, "PBE0-D3(BJ) against ωB97M-V": {"on_each_member's_sign": {"agree": 3, "disagree": 0, "too_close_to_tell": 1}, "on_each_pair's_order": {"agree": 6, "disagree": 0}, "mean_difference": 27.0, "mean_absolute_difference_as_percent_of_the_mean_size": 45.3, "mean_absolute_difference_in_changes_between_members_as_percent_of_their_mean_size": 4.8}, "r²SCAN-D4 against ωB97M-V": {"on_each_member's_sign": {"agree": 3, "disagree": 0, "too_close_to_tell": 1}, "on_each_pair's_order": {"agree": 6, "disagree": 0}, "mean_difference": 6.45, "mean_absolute_difference_as_percent_of_the_mean_size": 13.4, "mean_absolute_difference_in_changes_between_members_as_percent_of_their_mean_size": 14.5}, "LC-ωPBE-D3(BJ) against ωB97M-V": {"on_each_member's_sign": {"agree": 3, "disagree": 0, "too_close_to_tell": 1}, "on_each_pair's_order": {"agree": 6, "disagree": 0}, "mean_difference": 19.6, "mean_absolute_difference_as_percent_of_the_mean_size": 32.8, "mean_absolute_difference_in_changes_between_members_as_percent_of_their_mean_size": 6.9}, "ωB97M-V in C-PCM against ωB97M-V": {"on_each_member's_sign": {"agree": 3, "disagree": 0, "too_close_to_tell": 1}, "on_each_pair's_order": {"agree": 6, "disagree": 0}, "mean_difference": -15.7, "mean_absolute_difference_as_percent_of_the_mean_size": 26.3, "mean_absolute_difference_in_changes_between_members_as_percent_of_their_mean_size": 7.8}}}]}